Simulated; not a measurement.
{"film": "amorphous In–Ga oxide (In:Ga = 1:1)", "defect": "an oxygen vacancy", "series": "Oxygen vacancies in amorphous In–Ga oxide (In:Ga = 1:1), from site to site", "method": "Plane-wave PAW DFT in our DFT code, at the one k-point (¼, ¼, ¼) and at the film's own fixed lattice. r²SCAN found the structures, with the middle of a smooth cutoff at 330 eV in the searches and then at 540 eV. HSE06, DD-PBE0 and HISS are single points at those structures, at 510 eV. DD-PBE0 has 1/ε∞ = 0.275 of exact exchange, by the film's calculated ε∞, and HISS is a double range-separated hybrid. An even number of electrons was relaxed without spin, and then tested for a lower magnetic state in r²SCAN, but in the hybrids only at saddles with a narrow gap. \"HSE06, relaxed\" is no single point, but has each structure converged again in HSE06. At each charge DFT relaxed starting structures about the site, and for a full shell that stayed there a learned potential proposed more. The lowest form at the site was taken, which needn't be the lowest in the cell. Where hops were searched, it then settled, step by step, into any lower minimum that it reaches with its electrons kept, either over less than 0.2 eV or, if that minimum is no hop away, by a way no higher than its lowest hop. Values are for the settled form unless they say otherwise. A vacancy lies at that O site of the perfect film which is left over when all O are matched to those by the least movement, so it can move while trapped electrons stay on some of the same metals. An ionised one often settles at another site, and its main level then includes that move. Annealing, which wasn't done, would let an ionised one find lower sites and the glass close up further about it, and so raise its levels. A hop moves an O or H by over 1.5 Å to another site, or changes what an H is bonded to. It keeps any trapped electrons at every minimum and saddle on its way, and in r²SCAN has a barrier back of at least 0.15 eV. Its barrier is r²SCAN's highest saddle over the start, with no zero-point energy or correction for images. Where it has several, those within 0.1 eV of that one were tested too, and some lower ones, as where its prefactor is large. Its rate adds the waiting time over any of them that lengthens the wait by a quarter or more in some method. An untested one may still be the slowest. A rate is along that one way, and counts no time in any minimum but the start. A hop's end may fall further. A single hop may be undone, so these aren't the activation energies of diffusion. Climbing-image nudged elastic bands (NEBs) ran towards the likeliest neighbouring minima. A saddle was sought at each hump, and any that converged was relaxed down both sides, until saddles, or NEBs with no hump, joined the two ends, or a few rounds had run. The lowest hops found are given, with each sort of end in turn. Rates are from harmonic transition-state theory with quantum modes and no thermal expansion, times Skodje and Truhlar's tunnelling factor for a parabolic barrier. A prefactor is one saddle's rate divided by exp(−barrier/kT), so it includes the zero-point energy, which the barrier leaves out. Every method's rate has r²SCAN's prefactor, in which any other mode within 15 cm⁻¹ of zero counts as 15. The modes are the whole cell's, at the lower cutoff. Structures and charges are r²SCAN's. In, Ga and Zn count as bonded to O within 2.65, 2.35 and 2.5 Å, and to H within 2.45, 2.2 and 2.25. A bond to O is broken or made if it passes that by 0.15 Å on both sides. Coordinates are in Å from the O, the vacant site, the H or the middle of two H.", "film's_making": "The film is modelled by 8 cubic, periodic and stoichiometric cells of 180 atoms, with no surface and no hydrogen of their own. A learned potential cooled each from a melt, at 10 K/ps from 1,900 to 700 K, at no pressure. r²SCAN relaxed the cells to zero pressure, though a cube keeps a shear stress of about 1 GPa, and aged them: it put a vacancy (neutral, and +2) or a proton at each O, or a hydride beside each metal atom, relaxed, undid that and relaxed again, and kept any form that was over 0.04 eV lower with no O–O or metal–metal bond. A wider search can still find lower ones. A sputtered or ALD film isn't made so, and its structure may differ.", "known_errors": "At 34 sites r²SCAN's search was repeated with twice the effort and another seed. Of their 50 lowest barriers, 37 stayed within 0.05 eV. The rest moved by a median of 24%, and three several-fold, mostly as the defect began in another form. At the full cutoff and with opposite finite differences, 12 hops' r²SCAN prefactors moved by 0.08 of a decade (root mean square; 20%), but the harmonic approximation itself wasn't tested. Converged again in cells eight times as large, in r²SCAN at the lower cutoff, 61 barriers moved by 0.10 eV (root mean square; 12% of their mean), and most where the defect rearranges the film widely. Nine more had saddles whose filled level lay over r²SCAN's conduction edge or within 0.3 eV of it, and at least four of those ionised. Even with their electrons kept at the defect, the nine fell by 25% on average (17% in HSE06 at those structures), and two by over 75%. At the same structures, 31 r²SCAN barriers differed in VASP by 0.05 eV (root mean square; 6%). Against the RPA at the same structures, 36 barriers of defects with H were on average 12% lower in r²SCAN, and 7 to 8% in HSE06 and DD-PBE0, while HISS's scattered by 12%. For 24 of bare vacancies, the root mean square difference was 5% in HSE06 and DD-PBE0, 10% in r²SCAN and 14% in HISS. ", "lab_check": "We found no measured barrier or rate that is known to be this defect's, so these values are unchecked. Models of films' anneals and transistors' drift that were built on like calculations have missed their tests against measurements.", "cell": {"atoms": "In36 Ga36 O108", "side_Å": 13.31, "film's_density_g/cm³": 6.02}, "site": "cell 4, site 91 (In3Ga), an O that was chosen at random, apart from its cell's others", "charges": [{"charge": "+2", "start": {"vacant_O_site_in_the_perfect_film,_which_isn't_the_chosen_one": {"its_metals_(and_how_many_O_each_has)": "Ga at 1.95 Å (5 O), In at 2.11 Å (6 O), In at 2.16 Å (6 O)", "Bader_charge_e": -1.32, "electron's_potential_energy_over_the_mean_at_O_eV": 0.26}}, "search": "20 relaxations at neighbouring places, 51 NEBs and 55 saddles", "hops": [{"hop": "the vacancy moves", "saddles_on_the_way": 5, "at_the_highest": "a rearrangement on the way", "film's_change": {"furthest_move": "O by 1.81 Å", "move_over_0.5_Å": "11 O, 3 Ga and 4 In", "bonds_broken": "8 In–O and 4 Ga–O", "bonds_made": "10 In–O and 4 Ga–O"}, "saddle": {"its_unstable_mode_moves_most": "Ga", "moving_O's_metals": "In at 2.04 Å (4 O), In at 2.10 Å (5 O), Ga at 2.33 Å (5 O)", "atoms_within_3.5_Å_of_the_moving_O_xyz": "O 0.00 0.00 0.00; In 0.44 1.76 0.93; In -1.04 -0.97 1.55; Ga 1.64 0.53 -1.57; O 2.07 -1.26 -1.48; O 1.93 2.01 -0.60; Ga 0.65 -2.48 -1.67; O -2.95 -0.40 0.93; O -2.43 0.25 -1.98; O 0.56 -2.00 2.36; O 0.50 0.76 -3.03; O -0.05 -3.24 -0.10; O -1.22 0.60 3.07; O -0.72 -1.94 -2.81", "imaginary_wavenumber_cm⁻¹": 95}, "end": {"metals_about_the_emptied_site": "In2Ga2"}, "end_over_the_start_eV": {"r²SCAN": -0.71, "HSE06": -0.56, "DD-PBE0": -0.58, "HISS": -0.65, "HSE06, relaxed": -0.55}, "barrier_eV": {"r²SCAN": 0.3, "HSE06": 0.36, "DD-PBE0": 0.36, "HISS": 0.3, "HSE06, relaxed": 0.36}, "barrier's_range_across_methods": {"eV": 0.07, "percent_of_their_mean": 21}, "zero-point_change_eV": -0.03, "other_saddles_that_slow_it": [{"over_r²SCAN's_highest_eV": {"r²SCAN": -0.04, "HSE06": -0.03, "DD-PBE0": -0.03, "HISS": -0.03}, "imaginary_wavenumber_cm⁻¹": 59, "zero-point_change_eV": -0.02, "prefactor_THz": {"100 °C": 31.0, "250 °C": 33.0, "400 °C": 34.0}}, {"over_r²SCAN's_highest_eV": {"r²SCAN": -0.06, "HSE06": -0.05, "DD-PBE0": -0.05, "HISS": -0.02}, "imaginary_wavenumber_cm⁻¹": 44, "zero-point_change_eV": -0.02, "prefactor_THz": {"100 °C": 25.0, "250 °C": 27.0, "400 °C": 28.0}}, {"over_r²SCAN's_highest_eV": {"r²SCAN": -0.13, "HSE06": -0.23, "DD-PBE0": -0.23, "HISS": -0.21}, "imaginary_wavenumber_cm⁻¹": 56, "zero-point_change_eV": 0.01, "prefactor_THz": {"100 °C": 2.7, "250 °C": 2.9, "400 °C": 3.1}}, {"over_r²SCAN's_highest_eV": {"r²SCAN": -0.2, "HSE06": -0.15, "DD-PBE0": -0.15, "HISS": -0.12}, "imaginary_wavenumber_cm⁻¹": 55, "zero-point_change_eV": -0.03, "prefactor_THz": {"100 °C": 12.0, "250 °C": 12.0, "400 °C": 11.0}}], "rates": {"100 °C": {"prefactor_THz": 120.0, "log10_of_the_rate_per_second": {"r²SCAN": 9.5, "HSE06": 8.6, "DD-PBE0": 8.7, "HISS": 9.3, "HSE06, relaxed": 8.7}, "range_in_decades": 0.9}, "250 °C": {"prefactor_THz": 120.0, "log10_of_the_rate_per_second": {"r²SCAN": 10.4, "HSE06": 9.9, "DD-PBE0": 10.0, "HISS": 10.4, "HSE06, relaxed": 9.9}, "range_in_decades": 0.5}, "400 °C": {"prefactor_THz": 120.0, "log10_of_the_rate_per_second": {"r²SCAN": 10.9, "HSE06": 10.5, "DD-PBE0": 10.6, "HISS": 10.9, "HSE06, relaxed": 10.6}, "range_in_decades": 0.4}}, "notes": ["Its rates count the other saddles given too, while the barrier and the prefactor beside them are those of r²SCAN's highest alone. A height over it is from single points at both saddles, as the search left them, with spin tested only at a narrow gap. Relaxed HSE06 takes HSE06's."]}, {"hop": "the vacancy moves", "saddles_on_the_way": 3, "at_the_highest": "a rearrangement on the way", "film's_change": {"furthest_move": "O by 2.53 Å", "move_over_0.5_Å": "10 O, 3 In and 2 Ga", "bonds_broken": "8 In–O and 2 Ga–O", "bonds_made": "6 In–O and 3 Ga–O"}, "saddle": {"its_unstable_mode_moves_most": "Ga", "moving_O's_metals": "In at 2.11 Å (5 O), In at 2.13 Å (4 O)", "atoms_within_3.5_Å_of_the_moving_O_xyz": "O 0.00 0.00 0.00; In -0.73 -0.74 1.83; In 0.88 1.79 0.76; Ga -1.37 -0.98 -1.64; O -1.89 0.72 -2.00; O -2.61 0.00 1.16; O 1.08 -1.63 2.35; Ga 1.35 -2.20 -1.70; O 0.58 -3.08 -0.21; O 2.65 -0.86 -1.51; O -0.08 -1.66 -2.74; O 2.33 2.12 -0.73; Ga 2.40 0.91 -2.10; O -0.77 0.97 3.10; In -3.13 1.25 -0.37; O -2.38 -2.33 -0.81; O 0.97 0.88 -3.24", "imaginary_wavenumber_cm⁻¹": 136}, "end": {"metals_about_the_emptied_site": "In4"}, "end_over_the_start_eV": {"r²SCAN": -1.36, "HSE06": -1.24, "DD-PBE0": -1.24, "HISS": -1.27, "HSE06, relaxed": -1.23}, "barrier_eV": {"r²SCAN": 0.55, "HSE06": 0.71, "DD-PBE0": 0.72, "HISS": 0.8, "HSE06, relaxed": 0.71}, "barrier's_range_across_methods": {"eV": 0.25, "percent_of_their_mean": 36}, "zero-point_change_eV": -0.05, "other_saddles_that_slow_it": [{"over_r²SCAN's_highest_eV": {"r²SCAN": -0.12, "HSE06": -0.16, "DD-PBE0": -0.16, "HISS": -0.21}, "imaginary_wavenumber_cm⁻¹": 108, "zero-point_change_eV": -0.04, "prefactor_THz": {"100 °C": 45.0, "250 °C": 42.0, "400 °C": 41.0}}], "rates": {"100 °C": {"prefactor_THz": 110.0, "log10_of_the_rate_per_second": {"r²SCAN": 6.6, "HSE06": 4.5, "DD-PBE0": 4.3, "HISS": 3.2, "HSE06, relaxed": 4.5}, "range_in_decades": 3.4}, "250 °C": {"prefactor_THz": 99.0, "log10_of_the_rate_per_second": {"r²SCAN": 8.6, "HSE06": 7.2, "DD-PBE0": 7.0, "HISS": 6.3, "HSE06, relaxed": 7.1}, "range_in_decades": 2.3}, "400 °C": {"prefactor_THz": 95.0, "log10_of_the_rate_per_second": {"r²SCAN": 9.7, "HSE06": 8.6, "DD-PBE0": 8.5, "HISS": 8.0, "HSE06, relaxed": 8.6}, "range_in_decades": 1.8}}, "notes": ["Its rates count the other saddle given too, while the barrier and the prefactor beside them are those of r²SCAN's highest alone. A height over it is from single points at both saddles, as the search left them, with spin tested only at a narrow gap. Relaxed HSE06 takes HSE06's."]}, {"hop": "the vacancy moves", "saddles_on_the_way": 2, "film's_change": {"furthest_move": "O by 2.51 Å", "move_over_0.5_Å": "10 O and 4 In", "bonds_broken": "10 In–O", "bonds_made": "9 In–O and 1 Ga–O"}, "saddle": {"its_unstable_mode_moves_most": "O", "moving_O's_metals": "In at 2.01 Å (5 O), In at 2.20 Å (6 O)", "atoms_within_3.5_Å_of_the_moving_O_xyz": "O 0.00 0.00 0.00; In -0.34 0.82 -1.81; In 1.14 -0.75 1.72; O -0.56 -0.07 2.78; In -1.12 1.76 2.05; O -2.63 0.03 -1.48; In -0.85 -2.91 -0.21; O -0.22 -2.57 1.73; O 2.76 -1.50 0.60; O 2.43 0.85 2.08; O 1.52 1.38 -2.80; O -3.06 0.49 1.61", "imaginary_wavenumber_cm⁻¹": 134}, "end": {"metals_about_the_emptied_site": "In4"}, "end_over_the_start_eV": {"r²SCAN": 0.44, "HSE06": 0.64, "DD-PBE0": 0.67, "HISS": 0.8, "HSE06, relaxed": 0.64}, "barrier_eV": {"r²SCAN": 0.8, "HSE06": 0.98, "DD-PBE0": 1.01, "HISS": 1.12, "HSE06, relaxed": 0.97}, "barrier's_range_across_methods": {"eV": 0.32, "percent_of_their_mean": 33}, "zero-point_change_eV": -0.06, "rates": {"100 °C": {"prefactor_THz": 230.0, "log10_of_the_rate_per_second": {"r²SCAN": 3.5, "HSE06": 1.2, "DD-PBE0": 0.7, "HISS": -0.8, "HSE06, relaxed": 1.2}, "range_in_decades": 4.3}, "250 °C": {"prefactor_THz": 200.0, "log10_of_the_rate_per_second": {"r²SCAN": 6.6, "HSE06": 4.9, "DD-PBE0": 4.6, "HISS": 3.5, "HSE06, relaxed": 4.9}, "range_in_decades": 3.1}, "400 °C": {"prefactor_THz": 180.0, "log10_of_the_rate_per_second": {"r²SCAN": 8.3, "HSE06": 7.0, "DD-PBE0": 6.7, "HISS": 5.9, "HSE06, relaxed": 7.0}, "range_in_decades": 2.4}}}]}, {"charge": "0", "start": {"vacant_O_site_in_the_perfect_film": {"its_metals_(and_how_many_O_each_has)": "Ga at 1.90 Å (4 O), In at 2.16 Å (5 O), In at 2.20 Å (6 O), In at 2.39 Å (6 O)", "Bader_charge_e": -1.31, "electron's_potential_energy_over_the_mean_at_O_eV": -0.72}, "trapped_electrons": {"of_the_highest_filled_level": "In with 4 O has 19% (and gains 0.63 e), Ga with 4 O has 12% (and gains 0.43 e), In with 5 O has 6% (and gains 0.20 e)", "closest_of_those_metals": "In–Ga at 3.01 Å, against 3.41 in the perfect film"}}, "search": "15 relaxations at neighbouring places, 12 NEBs and 14 saddles", "ionising": "It can give electrons to the conduction band. In r²SCAN the lowest such way found has its top 0.67 eV over the start. That is only an upper bound, and has no rate, since the band lies well over its true edge at this k-point. That way is lower than any hop that was found at this charge, so in r²SCAN it would probably ionise first.", "hops": [{"hop": "the vacancy moves", "saddles_on_the_way": 1, "film's_change": {"furthest_move": "O by 2.29 Å", "move_over_0.5_Å": "1 O", "bonds_broken": "1 In–O and 1 Ga–O", "bonds_made": "2 In–O"}, "saddle": {"its_unstable_mode_moves_most": "O", "moving_O's_metals": "Ga at 1.88 Å (4 O), In at 2.16 Å (5 O), In at 2.31 Å (6 O)", "atoms_within_3.5_Å_of_the_moving_O_xyz": "O 0.00 0.00 0.00; Ga 0.29 0.17 -1.85; In 0.29 -1.21 1.76; In -2.28 0.06 0.31; O -1.57 2.09 0.50; O 0.10 2.04 -1.93; In 0.60 2.75 0.00; O 2.10 -0.17 -1.96; O -1.70 -0.56 2.34; Ga 2.85 -0.82 -0.44; O 2.35 -1.60 1.09; In -0.21 -2.95 -0.86; O -2.78 1.07 -1.72; O -0.54 -0.29 -3.39", "imaginary_wavenumber_cm⁻¹": 165}, "end": {"trapped_electrons": {"of_the_highest_filled_level": "In with 5 O has 24% (and gains 0.68 e), In with 5 O has 14% (and gains 0.35 e)", "closest_of_those_metals": "In–In at 3.53 Å, against 3.93 in the perfect film"}, "metals_about_the_emptied_site": "In2Ga"}, "end_over_the_start_eV": {"r²SCAN": -0.38, "HSE06": -0.42, "DD-PBE0": -0.42, "HISS": -0.52, "HSE06, relaxed": -0.42}, "barrier_eV": {"r²SCAN": 0.78, "HSE06": 0.87, "DD-PBE0": 0.93, "HISS": 1.0, "HSE06, relaxed": 0.84}, "barrier's_range_across_methods": {"eV": 0.22, "percent_of_their_mean": 25}, "zero-point_change_eV": 0.0, "rates": {"100 °C": {"prefactor_THz": 19.0, "log10_of_the_rate_per_second": {"DD-PBE0": 0.7, "HISS": -0.2}, "range_in_decades": 0.8}, "250 °C": {"prefactor_THz": 21.0, "log10_of_the_rate_per_second": {"DD-PBE0": 4.3, "HISS": 3.7}, "range_in_decades": 0.6}, "400 °C": {"prefactor_THz": 23.0, "log10_of_the_rate_per_second": {"DD-PBE0": 6.4, "HISS": 5.9}, "range_in_decades": 0.5}}, "notes": ["At the saddle, in r²SCAN, HSE06 and relaxed HSE06, the highest filled level lies over the conduction edge or within 0.3 eV of it, so in a larger cell the band may take its electrons."]}]}], "note_on_the_runs": "A run of rough relaxations has up to four, with the time of all and the steps of the longest.", "run_times": ["rough r²SCAN relaxations of a search, in our DFT code, 11 runs (179 atoms): 261 to 846 s each on 8 vCPUs (AMD EPYC).", "rough r²SCAN bands, with their saddles and descents, in our DFT code, 63 runs (179 atoms): 119 to 1,941 s each on 8 vCPUs (AMD EPYC, AMD EPYC 9755, Intel Xeon).", "r²SCAN saddle search and single point, in our DFT code, 5 runs (179 atoms): 236 to 673 s each on 8 vCPUs (AMD EPYC).", "single points in HSE06, DD-PBE0, HISS, with the search for lower states, in our DFT code (179 atoms): 49 s on one H100.", "HSE06 saddle search and single point, in our DFT code (179 atoms): 35 s on one H100.", "r²SCAN relaxation and single point, in our DFT code, 4 runs (179 atoms): 288 to 449 s each on 8 vCPUs (AMD EPYC).", "single points in HSE06, DD-PBE0, HISS, with the search for lower states, in our DFT code, 7 runs (179 atoms): 38 to 117 s each on one H200.", "HSE06 relaxation and single point, in our DFT code, 4 runs (179 atoms): 21 to 32 s each on one H200.", "the whole cell's rough r²SCAN force constants, by finite differences, in our DFT code, 5 runs (179 atoms): 177 to 227 s each on one H200.", "the whole cell's rough r²SCAN force constants, by finite differences, in our DFT code, 6 runs (179 atoms): 201 to 284 s each on one H100.", "HSE06 saddle search and single point, in our DFT code, 3 runs (179 atoms): 30 to 46 s each on one H200.", "single points in r²SCAN, HSE06, DD-PBE0, HISS, with the search for lower states, in our DFT code, 7 runs (179 atoms): 42 to 58 s each on one H100."]}